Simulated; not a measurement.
{"subject": "Diffusion of Mg along the coincidence interface of Mo(110) with Ti-terminated TiN(111)", "series": ["Solutes and the host's own atoms diffusing along the coincidence interface of Mo(110) with Ti-terminated TiN(111), in which the moving element changes", "Diffusion of Mg along interfaces of Mo (bcc), in which the liner or cap changes"], "method": "Plane-wave PAW r²SCAN, at a cutoff of 510 eV, with no spin–orbit coupling, zero-point energy, tunnelling or entropy. The periodic cell has 175 sites and one defect, 7.7 Å from its images. Its size is fixed, as are the atoms at its second interface, 13.5 Å away through the Mo and 9.6 Å on the other side. The perfect crystal's cell has 128 sites, and meshes that are about as dense. A learned potential proposed the defect's forms and the hops between them, some of several atoms at once, from 4.5 Å into the Mo, where heights are negative, to 1.0 Å beyond the interface. The guest wasn't tried on the sites of the TiN or inside that, where it may lie lower. An optimiser of ours then relaxed on r²SCAN's forces the forms that might be lowest, and the forms and saddles of the lowest routes, aiming at 0.03 eV/Å, on 4 k-points and with a Gaussian smearing of 0.25 eV. Those runs had no spin. It passed by those of the host's hops that the potential, corrected by the case's DFT results, put about 0.3 eV or more under their route's top. For some lesser hop it found only a path that stays under the route's top, and no saddle. Hops in which atoms pass from site to site in a ring round the cell were left out. Each relaxed hop was traced from end to end, in steps that move no atom by more than about 1 Å, so a short one may have no points but its ends and its top. No frequencies were calculated. Each energy is a single point on 24 k-points, with a search for lower electronic states, extrapolated from a smearing of 0.15 eV. There the program solves a few k-points and interpolates to the rest, and the search's trials take a coarser mesh. The other methods are such single points on r²SCAN's deciding structures, on 24 k-points, scaled to their own volume of Mo: PBEsol (480 eV, lengths × 0.9932) and RPBE (480 eV, lengths × 1.008). Lengths, charges and moments are r²SCAN's. A route is a chain of hops that carries Mg on without end, at least partly along the named direction, and its migration barrier is its highest point over that defect's lowest form. A guest and its vacancy or extra atom travel together, within about half the cell's width, so routes on which they part are left out. Each activation energy counts from the lowest state in its own cell, so where the interface binds the mover it can have a higher one than the crystal and still carry more. An activation energy adds the cost of forming that defect from the lowest state of Mg in the same cell, with the host's atoms taken from or given to the perfect crystal.", "known_errors": "In random cases without a gap, a second search, twice as hard and on another potential, changed the easiest direction's value by 0.03 eV on average (2% of the mean value), and by over 0.1 eV in 4 of 32, and the other direction's by 0.02 eV on average (1% of the mean value), and by over 0.1 eV in 3 of 32. In tests, mostly of metals' grain boundaries, a new search in a cell of about twice the area changed the easiest direction's value by 0.15 eV on average (8% of the mean value), and by over 0.1 eV in 7 of 12, and the other direction's by 0.13 eV on average (6% of the mean value), and by over 0.1 eV in 3 of 11. One ordered boundary or interface at 0 K isn't a real one, which is more disordered and has many routes.", "lab_check": "This sort missed its lab check, of activation energies along wires' interfaces. Differences between liners or caps were off by 0.39 eV, or 128% of their measured size. Real liners and caps are often amorphous, and ours are crystals.", "clean_interface": {"method": "r²SCAN", "surface_cells_of_wire_and_partner": [14, 13], "angle_between_their_shortest_lattice_vectors_deg": 0.8, "wire_strain_percent": 0, "partner_principal_strains_percent": [0.2, -2.7], "wire_thickness_A": 13.5, "partner_thickness_A": 9.7, "wire_atoms_in_a_full_layer": 14, "wire_atoms_added_at_the_interface": 0, "wires_outer_layers": [{"atoms": 14, "spacing_from_the_partners_first_layer_A": 2.35}], "pairs_across_the_interface": {"Mo-N": {"shortest_A": 3.59}, "Mo-Ti": {"shortest_A": 2.71, "within_3.77_A": {"pairs_per_nm2": 51.9, "mean_A": 3.07}}}, "work_of_separation_J_m2": 5.09, "work_of_parting_one_layer_within_the_wire_J_m2": 6.05, "found_by": "learned potentials' searches over translations and the number of the wire's atoms, with the lowest forms relaxed in r²SCAN. The orientation and termination were chosen, and the interface was kept sharp."}, "in_the_perfect_crystal": [{"defect": "Mg on a site", "searched": {"PET-MAD": {"starts": 5, "forms": 1}, "r²SCAN": {"forms": 1}}, "forms": [{"form": "A", "Mg": {"neighbours_A": {"Mo": [2.78, 2.78, 2.78, 2.78, 2.78, 2.78, 2.78, 2.78, 3.12, 3.12, 3.12, 3.12, 3.12, 3.12]}, "next_atom_beyond_those_A": 4.46, "Voronoi_volume_A3": 16.1, "from_the_nearest_Mo_site_A": 0.0, "Bader_charge_e": 1.57}, "over_the_lowest_form_eV": {"r²SCAN": 0.0}}], "lowest_form_over_the_lowest_state_of_Mg_here_eV": {"r²SCAN": 0.0, "PBEsol": 0.0, "RPBE": 0.0}}, {"defect": "Mg in place of Mo, with one Mo vacancy", "searched": {"PET-MAD": {"starts": 25, "forms": 6, "paths": 12}, "r²SCAN": {"forms": 2, "paths": 2}}, "forms": [{"form": "A", "Mg": {"neighbours_A": {"Mo": [2.75, 2.75, 2.75, 2.82, 2.82, 2.82, 2.93, 3.03, 3.03, 3.03, 3.22, 3.22, 3.22]}, "next_atom_beyond_those_A": 4.27, "Voronoi_volume_A3": 18.2, "from_the_nearest_Mo_site_A": 0.19, "Bader_charge_e": 1.55}, "emptiest_Mo_site_before_it_was_emptied": {"neighbours_A": {"Mo": [2.73, 2.73, 2.73, 2.73, 2.73, 2.73, 2.73, 2.73, 3.15, 3.15, 3.15, 3.15, 3.15, 3.15]}, "next_atom_beyond_those_A": 4.46, "Voronoi_volume_A3": 15.6}, "nearest_atom_to_that_site_now_A": 2.54, "Mg_to_that_A": 2.54, "over_the_lowest_form_eV": {"r²SCAN": 0.0}}, {"form": "B", "Mg": {"neighbours_A": {"Mo": [2.78, 2.78, 2.78, 2.78, 2.78, 2.78, 2.78, 2.78, 3.11, 3.11, 3.11, 3.12, 3.13, 3.13]}, "next_atom_beyond_those_A": 4.45, "Voronoi_volume_A3": 16.2, "from_the_nearest_Mo_site_A": 0.01, "Bader_charge_e": 1.57}, "emptiest_Mo_site_before_it_was_emptied": {"neighbours_A": {"Mo": [2.73, 2.73, 2.73, 2.73, 2.73, 2.73, 2.73, 2.73, 3.15, 3.15, 3.15, 3.15, 3.15, 3.15]}, "next_atom_beyond_those_A": 4.46, "Voronoi_volume_A3": 15.6}, "nearest_atom_to_that_site_now_A": 2.68, "Mg_to_that_A": 4.45, "over_the_lowest_form_eV": {"r²SCAN": 0.2}}], "lowest_form_over_the_lowest_state_of_Mg_here_eV": {"r²SCAN": 2.92, "PBEsol": 2.84, "RPBE": 2.62}, "main_hops": [{"hop": 1, "between_forms": ["A", "A"], "atoms_that_move_A": [["Mg", 2.35]], "Mg_at_the_top": {"neighbours_A": {"Mo": [2.71, 2.71, 2.71, 2.71, 2.71, 2.71]}, "next_atom_beyond_those_A": 3.38, "Voronoi_volume_A3": 19.9, "Bader_charge_e": 1.54}, "top_over_its_two_ends_eV": {"r²SCAN": [0.64, 0.64]}, "top_over_the_lowest_form_eV": {"r²SCAN": 0.64}}, {"hop": 2, "between_forms": ["A", "B"], "atoms_that_move_A": [["Mo", 2.66]], "Mo_at_the_top": {"neighbours_A": {"Mo": [2.65, 2.66, 2.66, 2.69, 2.69, 2.7]}, "next_atom_beyond_those_A": 3.14, "Voronoi_volume_A3": 19.2, "Bader_charge_e": 0.04}, "top_over_its_two_ends_eV": {"r²SCAN": [1.4, 1.2]}, "top_over_the_lowest_form_eV": {"r²SCAN": 1.4}}], "lowest_route_in_any_direction": {"hops_in_a_repeat": 7, "repeat_A": 2.74, "highest_hop": 2, "migration_barrier_eV": {"r²SCAN": 1.4, "PBEsol": 1.31, "RPBE": 1.25}}}, {"defect": "Mg as an interstitial, or on a site beside an interstitial Mo atom", "not_calculated": "The learned potential put this defect's forms, and any routes that it found, over 1 eV above another's."}], "at_the_interface": [{"defect": "Mg on a site", "searched": {"PET-MAD": {"starts": 44, "forms": 28}, "r²SCAN": {"forms": 12}}, "forms": [{"form": "A", "Mg": {"height_A": -1.18, "neighbours_A": {"Ti": [2.75, 3.04, 3.11], "Mo": [2.75, 2.76, 2.76, 2.77, 2.81, 2.83, 3.1, 3.11, 3.13, 3.21], "N": [3.53]}, "next_atom_beyond_those_A": 3.91, "Voronoi_volume_A3": 16.9, "from_the_nearest_Mo_site_A": 0.05, "Bader_charge_e": 1.52}, "over_the_lowest_form_eV": {"r²SCAN": 0.0}}, {"form": "B", "Mg": {"height_A": -1.18, "neighbours_A": {"Mo": [2.76, 2.77, 2.77, 2.78, 2.81, 2.83, 3.11, 3.11, 3.16, 3.2], "Ti": [2.77, 2.98, 3.21]}, "next_atom_beyond_those_A": 3.54, "Voronoi_volume_A3": 17.0, "from_the_nearest_Mo_site_A": 0.1, "Bader_charge_e": 1.52}, "over_the_lowest_form_eV": {"r²SCAN": 0.05}}, {"form": "C", "Mg": {"height_A": -1.15, "neighbours_A": {"Mo": [2.75, 2.77, 2.79, 2.81, 2.82, 2.83, 3.07, 3.12, 3.14, 3.14], "Ti": [2.77, 3.0, 3.02]}, "next_atom_beyond_those_A": 3.81, "Voronoi_volume_A3": 16.8, "from_the_nearest_Mo_site_A": 0.04, "Bader_charge_e": 1.53}, "over_the_lowest_form_eV": {"r²SCAN": 0.07}}], "lowest_form_over_the_lowest_state_of_Mg_here_eV": {"r²SCAN": 0.0, "PBEsol": 0.0, "RPBE": 0.0}}, {"defect": "Mg in place of Mo, with one Mo vacancy", "searched": {"PET-MAD": {"starts": 312, "forms": 324, "paths": 889}, "r²SCAN": {"forms": 57, "paths": 38, "further_tops_looked_at": 27}}, "forms": [{"form": "A", "Mg": {"height_A": -1.18, "neighbours_A": {"Mo": [2.79, 2.79, 2.82, 2.82, 2.92, 3.02, 3.15, 3.21, 3.21], "Ti": [2.83, 2.85, 3.45, 3.47], "N": [3.6]}, "next_atom_beyond_those_A": 4.18, "Voronoi_volume_A3": 19.0, "from_the_nearest_Mo_site_A": 0.13, "Bader_charge_e": 1.49}, "emptiest_Mo_site_before_it_was_emptied": {"height_A": -1.2, "neighbours_A": {"Mo": [2.66, 2.69, 2.71, 2.71, 2.73, 2.75, 3.13, 3.14, 3.15, 3.22], "Ti": [2.72, 3.0, 3.15]}, "next_atom_beyond_those_A": 3.6, "Voronoi_volume_A3": 16.1}, "nearest_atom_to_that_site_now_A": 2.62, "Mg_to_that_A": 2.62, "over_the_lowest_form_eV": {"r²SCAN": 0.0}}, {"form": "B", "Mg": {"height_A": -1.15, "neighbours_A": {"Ti": [2.73, 2.91], "Mo": [2.76, 2.78, 2.8, 2.86, 2.92, 3.02, 3.02, 3.1, 3.25]}, "next_atom_beyond_those_A": 3.45, "Voronoi_volume_A3": 18.9, "from_the_nearest_Mo_site_A": 0.19, "Bader_charge_e": 1.5}, "emptiest_Mo_site_before_it_was_emptied": {"height_A": -1.21, "neighbours_A": {"Mo": [2.68, 2.68, 2.69, 2.71, 2.74, 2.75, 3.12, 3.14, 3.19, 3.22], "Ti": [2.73, 3.05, 3.12]}, "next_atom_beyond_those_A": 3.61, "Voronoi_volume_A3": 16.2}, "nearest_atom_to_that_site_now_A": 2.53, "Mg_to_that_A": 2.53, "over_the_lowest_form_eV": {"r²SCAN": 0.03}}, {"form": "C", "Mg": {"height_A": -1.15, "neighbours_A": {"Mo": [2.72, 2.78, 2.82, 2.88, 2.99, 3.0, 3.0, 3.27, 3.31], "Ti": [2.74, 2.94, 3.25]}, "next_atom_beyond_those_A": 3.54, "Voronoi_volume_A3": 19.2, "from_the_nearest_Mo_site_A": 0.25, "Bader_charge_e": 1.5}, "emptiest_Mo_site_before_it_was_emptied": {"height_A": -1.21, "neighbours_A": {"Mo": [2.68, 2.68, 2.69, 2.71, 2.74, 2.75, 3.12, 3.14, 3.19, 3.22], "Ti": [2.73, 3.05, 3.12]}, "next_atom_beyond_those_A": 3.61, "Voronoi_volume_A3": 16.2}, "nearest_atom_to_that_site_now_A": 2.45, "Mg_to_that_A": 2.45, "over_the_lowest_form_eV": {"r²SCAN": 0.07}}, {"form": "D", "Mg": {"height_A": -3.4, "neighbours_A": {"Mo": [2.75, 2.75, 2.76, 2.8, 2.81, 2.83, 2.92, 3.0, 3.02, 3.04, 3.14, 3.22, 3.23]}, "next_atom_beyond_those_A": 4.29, "Voronoi_volume_A3": 18.0, "from_the_nearest_Mo_site_A": 0.24, "Bader_charge_e": 1.55}, "emptiest_Mo_site_before_it_was_emptied": {"height_A": -3.39, "neighbours_A": {"Mo": [2.66, 2.72, 2.72, 2.73, 2.73, 2.73, 2.74, 2.76, 3.12, 3.14, 3.14, 3.14, 3.15, 3.15]}, "next_atom_beyond_those_A": 4.38, "Voronoi_volume_A3": 15.5}, "nearest_atom_to_that_site_now_A": 2.49, "Mg_to_that_A": 2.49, "over_the_lowest_form_eV": {"r²SCAN": 0.67}}, {"form": "E", "Mg": {"height_A": -3.37, "neighbours_A": {"Mo": [2.76, 2.77, 2.77, 2.78, 2.79, 2.8, 2.8, 2.83, 3.0, 3.09, 3.1, 3.11, 3.13, 3.16]}, "next_atom_beyond_those_A": 4.42, "Voronoi_volume_A3": 16.2, "from_the_nearest_Mo_site_A": 0.1, "Bader_charge_e": 1.56}, "emptiest_Mo_site_before_it_was_emptied": {"height_A": -1.18, "neighbours_A": {"Mo": [2.67, 2.71, 2.72, 2.72, 2.74, 2.76, 3.12, 3.13, 3.16, 3.19], "Ti": [2.71, 2.9, 3.24]}, "next_atom_beyond_those_A": 3.59, "Voronoi_volume_A3": 16.1}, "nearest_atom_to_that_site_now_A": 2.3, "Mg_to_that_A": 4.28, "over_the_lowest_form_eV": {"r²SCAN": 0.69}}, {"form": "F", "Mg": {"height_A": -3.4, "neighbours_A": {"Mo": [2.74, 2.74, 2.76, 2.8, 2.81, 2.81, 2.93, 2.95, 3.03, 3.04, 3.2, 3.2, 3.24]}, "next_atom_beyond_those_A": 4.27, "Voronoi_volume_A3": 17.9, "from_the_nearest_Mo_site_A": 0.11, "Bader_charge_e": 1.55}, "emptiest_Mo_site_before_it_was_emptied": {"height_A": -3.4, "neighbours_A": {"Mo": [2.68, 2.71, 2.73, 2.73, 2.73, 2.73, 2.73, 2.76, 3.12, 3.13, 3.14, 3.14, 3.15, 3.16]}, "next_atom_beyond_those_A": 4.39, "Voronoi_volume_A3": 15.6}, "nearest_atom_to_that_site_now_A": 2.62, "Mg_to_that_A": 2.62, "over_the_lowest_form_eV": {"r²SCAN": 0.7}}], "lowest_form_over_the_lowest_state_of_Mg_here_eV": {"r²SCAN": 2.51, "PBEsol": 2.46, "RPBE": 2.23}, "main_hops": [{"hop": 1, "between_forms": ["D", "F"], "atoms_that_move_A": [["Mg", 2.38]], "Mg_at_the_top": {"height_A": -3.4, "neighbours_A": {"Mo": [2.67, 2.69, 2.69, 2.7, 2.7, 2.71]}, "next_atom_beyond_those_A": 3.36, "Voronoi_volume_A3": 19.7, "Bader_charge_e": 1.53}, "top_over_its_two_ends_eV": {"r²SCAN": [0.69, 0.66]}, "top_over_the_lowest_form_eV": {"r²SCAN": 1.36}}, {"hop": 2, "between_forms": ["one that isn't listed", "one that isn't listed"], "atoms_that_move_A": [["Mo", 2.76]], "Mo_at_the_top": {"height_A": -2.64, "neighbours_A": {"Mo": [2.61, 2.64, 2.66, 2.69, 2.87, 3.04, 3.12, 3.18], "Mg": [2.79]}, "next_atom_beyond_those_A": 3.42, "Voronoi_volume_A3": 19.0, "Bader_charge_e": -0.06}, "top_over_the_lowest_form_eV": {"r²SCAN": 1.63}}, {"hop": 3, "between_forms": ["one that isn't listed", "one that isn't listed"], "atoms_that_move_A": [["Mo", 2.73]], "Mo_at_the_top": {"height_A": -2.09, "neighbours_A": {"Mo": [2.58, 2.58, 2.66, 2.72, 2.8], "Mg": [2.73]}, "next_atom_beyond_those_A": 3.15, "Voronoi_volume_A3": 19.2, "Bader_charge_e": -0.15}, "top_over_the_lowest_form_eV": {"r²SCAN": 1.63}}, {"hop": 4, "between_forms": ["one that isn't listed", "one that isn't listed"], "atoms_that_move_A": [["Mo", 2.68]], "Mo_at_the_top": {"height_A": -2.02, "neighbours_A": {"Mo": [2.58, 2.69, 2.71, 2.72, 2.78], "Mg": [2.69]}, "next_atom_beyond_those_A": 3.16, "Voronoi_volume_A3": 19.5, "Bader_charge_e": -0.22}, "top_over_the_lowest_form_eV": {"r²SCAN": 1.63}}, {"hop": 5, "between_forms": ["E", "F"], "atoms_that_move_A": [["Mo", 2.69]], "Mo_at_the_top": {"height_A": -1.95, "neighbours_A": {"Mo": [2.59, 2.59, 2.68, 2.7, 2.77, 2.86, 3.02, 3.16], "Ti": [3.16]}, "next_atom_beyond_those_A": 3.47, "Voronoi_volume_A3": 19.0, "Bader_charge_e": -0.06}, "top_over_its_two_ends_eV": {"r²SCAN": [0.98, 0.96]}, "top_over_the_lowest_form_eV": {"r²SCAN": 1.66}}], "lowest_route_along_[-111]": {"hops_in_a_repeat": 39, "repeat_A": {"[-111]": 7.28, "[1-12]": 2.57}, "highest_hop": 5, "migration_barrier_eV": {"r²SCAN": 1.66, "PBEsol": 1.59, "RPBE": 1.51}}, "lowest_route_along_[1-12]": {"hops_in_a_repeat": 39, "repeat_A": {"[-111]": 7.28, "[1-12]": 2.57}, "highest_hop": 5, "migration_barrier_eV": {"r²SCAN": 1.66, "PBEsol": 1.59, "RPBE": 1.51}}}, {"defect": "Mg as an interstitial, or on a site beside an interstitial Mo atom", "searched": {"PET-MAD": {"starts": 333, "forms": 126, "paths": 990}, "r²SCAN": {"forms": 39, "paths": 25, "further_tops_looked_at": 22}}, "forms": [{"form": "A", "Mg": {"height_A": -1.21, "neighbours_A": {"Mo": [2.64, 2.68, 2.75, 2.76, 2.87, 2.92, 3.01, 3.04, 3.28], "Ti": [2.79, 3.03, 3.3]}, "next_atom_beyond_those_A": 3.38, "Voronoi_volume_A3": 17.0, "from_the_nearest_Mo_site_A": 0.18, "Bader_charge_e": 1.52}, "Mo_atom_farthest_off_a_site": {"height_A": -1.19, "neighbours_A": {"Mo": [2.24, 2.32, 2.56, 2.59]}, "next_atom_beyond_those_A": 2.87, "Voronoi_volume_A3": 14.8, "from_the_nearest_Mo_site_A": 1.16}, "Mg_to_that_A": 3.01, "host_atoms_well_off_their_sites": 2, "over_the_lowest_form_eV": {"r²SCAN": 0.0}}, {"form": "B", "Mg": {"height_A": -3.42, "neighbours_A": {"Mo": [2.75, 2.78, 2.78, 2.8, 2.8, 2.81, 2.82, 2.87, 3.09, 3.12, 3.12, 3.18, 3.18, 3.2]}, "next_atom_beyond_those_A": 3.8, "Voronoi_volume_A3": 16.7, "from_the_nearest_Mo_site_A": 0.14, "Bader_charge_e": 1.56}, "Mo_atom_farthest_off_a_site": {"height_A": -0.97, "neighbours_A": {"Mo": [2.31, 2.32, 2.67, 2.68, 2.87], "Ti": [2.65, 2.75], "Mg": [2.8]}, "next_atom_beyond_those_A": 3.36, "Voronoi_volume_A3": 14.9, "from_the_nearest_Mo_site_A": 1.36}, "Mg_to_that_A": 2.8, "host_atoms_well_off_their_sites": 3, "over_the_lowest_form_eV": {"r²SCAN": 0.05}}, {"form": "C", "Mg": {"height_A": -1.18, "neighbours_A": {"Mo": [2.69, 2.71, 2.71, 2.73, 2.86, 2.88, 2.9, 2.99, 3.12, 3.18], "Ti": [2.83, 3.02, 3.06]}, "next_atom_beyond_those_A": 3.54, "Voronoi_volume_A3": 16.4, "from_the_nearest_Mo_site_A": 0.21, "Bader_charge_e": 1.52}, "Mo_atom_farthest_off_a_site": {"height_A": -0.84, "neighbours_A": {"Mo": [2.33, 2.36, 2.37, 2.56, 2.66], "Ti": [2.54, 2.71]}, "next_atom_beyond_those_A": 3.09, "Voronoi_volume_A3": 13.9, "from_the_nearest_Mo_site_A": 1.59}, "Mg_to_that_A": 4.97, "host_atoms_well_off_their_sites": 1, "over_the_lowest_form_eV": {"r²SCAN": 0.07}}, {"form": "D", "Mg": {"height_A": -1.09, "neighbours_A": {"Mo": [2.37, 2.45, 2.67, 2.75, 2.76, 2.94], "Ti": [2.73, 2.99]}, "next_atom_beyond_those_A": 3.04, "Voronoi_volume_A3": 15.6, "from_the_nearest_Mo_site_A": 0.79, "Bader_charge_e": 1.48}, "Mo_atom_farthest_off_a_site": {"height_A": -1.0, "neighbours_A": {"Mo": [2.23, 2.57, 2.71, 2.77], "Mg": [2.37], "Ti": [2.68, 2.78]}, "next_atom_beyond_those_A": 2.96, "Voronoi_volume_A3": 14.7, "from_the_nearest_Mo_site_A": 1.16}, "Mg_to_that_A": 2.37, "host_atoms_well_off_their_sites": 2, "over_the_lowest_form_eV": {"r²SCAN": 0.14}}, {"form": "E", "Mg": {"height_A": -1.07, "neighbours_A": {"Mo": [2.36, 2.43]}, "next_atom_beyond_those_A": 2.69, "Voronoi_volume_A3": 15.5, "from_the_nearest_Mo_site_A": 0.91, "Bader_charge_e": 1.47}, "Mo_atom_farthest_off_a_site": {"height_A": -1.02, "neighbours_A": {"Mo": [2.23, 2.57, 2.71, 2.79], "Mg": [2.36], "Ti": [2.71, 2.77]}, "next_atom_beyond_those_A": 2.94, "Voronoi_volume_A3": 14.7, "from_the_nearest_Mo_site_A": 1.27}, "Mg_to_that_A": 2.36, "host_atoms_well_off_their_sites": 2, "over_the_lowest_form_eV": {"r²SCAN": 0.17}}, {"form": "F", "Mg": {"height_A": -1.12, "neighbours_A": {"Mo": [2.57, 2.61, 2.77, 2.84, 2.91, 2.92, 3.17], "Ti": [2.82, 2.89]}, "next_atom_beyond_those_A": 3.24, "Voronoi_volume_A3": 17.3, "from_the_nearest_Mo_site_A": 0.15, "Bader_charge_e": 1.52}, "Mo_atom_farthest_off_a_site": {"height_A": -0.76, "neighbours_A": {"Mo": [2.31, 2.32, 2.45, 2.5, 2.68], "Ti": [2.49, 2.64]}, "next_atom_beyond_those_A": 3.18, "Voronoi_volume_A3": 13.5, "from_the_nearest_Mo_site_A": 1.51}, "Mg_to_that_A": 3.57, "host_atoms_well_off_their_sites": 2, "over_the_lowest_form_eV": {"r²SCAN": 0.3}}, {"form": "G", "Mg": {"height_A": -0.81, "neighbours_A": {"Mo": [2.29, 2.43, 2.45, 2.5, 2.7], "Ti": [2.61, 2.65]}, "next_atom_beyond_those_A": 3.0, "Voronoi_volume_A3": 14.1, "from_the_nearest_Mo_site_A": 1.11, "Bader_charge_e": 1.41}, "Mo_atom_farthest_off_a_site": {"height_A": -0.98, "neighbours_A": {"Mg": [2.29], "Mo": [2.37, 2.43, 2.47, 2.57], "Ti": [2.59, 2.84]}, "next_atom_beyond_those_A": 3.29, "Voronoi_volume_A3": 14.1, "from_the_nearest_Mo_site_A": 1.26}, "Mg_to_that_A": 2.29, "host_atoms_well_off_their_sites": 1, "over_the_lowest_form_eV": {"r²SCAN": 0.35}}], "lowest_form_over_the_lowest_state_of_Mg_here_eV": {"r²SCAN": 4.77, "PBEsol": 4.78, "RPBE": 4.53}, "main_hops": [{"hop": 1, "between_forms": ["E", "G"], "atoms_that_move_A": [["Mo", 1.88], ["Mg", 1.73], ["Mo", 1.68], ["Mo", 1.26]], "Mg_at_the_top": {"height_A": -1.21, "neighbours_A": {"Mo": [2.42, 2.46, 2.51, 2.63, 2.79, 2.85, 2.94, 3.02], "Ti": [2.78]}, "next_atom_beyond_those_A": 3.13, "Voronoi_volume_A3": 15.1, "Bader_charge_e": 1.5}, "top_over_its_two_ends_eV": {"r²SCAN": [0.49, 0.3]}, "top_over_the_lowest_form_eV": {"r²SCAN": 0.66}}, {"hop": 2, "between_forms": ["one that isn't listed", "A"], "atoms_that_move_A": [["Mo", 1.87], ["Mo", 1.19], ["Mg", 0.89]], "Mg_at_the_top": {"height_A": -1.2, "neighbours_A": {"Mo": [2.41, 2.45, 2.48, 2.64, 2.78, 2.84, 2.94, 3.02], "Ti": [2.81, 3.08, 3.11]}, "next_atom_beyond_those_A": 3.44, "Voronoi_volume_A3": 15.0, "Bader_charge_e": 1.5}, "top_over_the_lowest_form_eV": {"r²SCAN": 0.66}}, {"hop": 3, "between_forms": ["F", "D"], "atoms_that_move_A": [["Mo", 1.17], ["Mo", 0.95], ["Mo", 0.92]], "Mo_at_the_top": {"height_A": -0.96, "neighbours_A": {"Mo": [2.24, 2.34, 2.4, 2.62, 2.86], "Ti": [2.59]}, "next_atom_beyond_those_A": 2.92, "Voronoi_volume_A3": 14.4, "Bader_charge_e": -0.66}, "top_over_its_two_ends_eV": {"r²SCAN": [0.41, 0.57]}, "top_over_the_lowest_form_eV": {"r²SCAN": 0.71}}], "lowest_route_along_[-111]": {"highest_hop": 3, "migration_barrier_eV": {"r²SCAN": 0.71, "PBEsol": 0.68, "RPBE": 0.68}}, "lowest_route_along_[1-12]": {"highest_hop": 3, "migration_barrier_eV": {"r²SCAN": 0.71, "PBEsol": 0.68, "RPBE": 0.68}}}], "result": {"in the perfect crystal": {"carried_in_r²SCAN_by": "Mg in place of Mo, with one Mo vacancy", "activation_energy_eV": {"r²SCAN": 4.32, "PBEsol": 4.15, "RPBE": 3.87}}, "along [-111]": {"carried_in_r²SCAN_by": "Mg in place of Mo, with one Mo vacancy", "activation_energy_eV": {"r²SCAN": 4.17, "PBEsol": 4.05, "RPBE": 3.74}}, "along [1-12]": {"carried_in_r²SCAN_by": "Mg in place of Mo, with one Mo vacancy", "activation_energy_eV": {"r²SCAN": 4.17, "PBEsol": 4.05, "RPBE": 3.74}}, "segregation_energy_eV_negative_if_bound": {"r²SCAN": -0.04, "PBEsol": -0.01, "RPBE": -0.02}, "easiest_top_over_the_lowest_state_in_the_perfect_crystal_eV": {"r²SCAN": 4.13, "PBEsol": 4.04, "RPBE": 3.72}, "easiest_direction_less_the_perfect_crystal_eV": {"r²SCAN": -0.15, "PBEsol": -0.1, "RPBE": -0.12}, "agreement": "The methods agree on the sign. In r²SCAN, PBEsol and RPBE the activation energy is lower along the interface. They span 0.05 eV, or 33% of the largest.", "with_the_segregation_energy_counted": {"about": "That difference plus the segregation energy is the change in the activation energy of the flux of Mg, while it's dilute and in equilibrium with the perfect crystal. A strongly bound one soon fills its sites, and then gains less.", "easiest_direction_less_the_perfect_crystal_eV": {"r²SCAN": -0.18, "PBEsol": -0.11, "RPBE": -0.14}, "agreement": "The methods agree on the sign. In r²SCAN, PBEsol and RPBE that flux has a lower activation energy along the interface. They span 0.07 eV, or 39% of the largest."}, "log10_rates": {"about": "The common logarithm of (kT/h) exp(−E/kT), per second, with that activation energy as E. The prefactor is assumed, and entropies and correlation are left out, so it may be off by a few powers of ten.", "at_100_C": {"easiest direction": {"r²SCAN": -43.4, "PBEsol": -41.8, "RPBE": -37.6, "spread": 5.8}, "perfect crystal": {"r²SCAN": -45.5, "PBEsol": -43.2, "RPBE": -39.4, "spread": 6.1}}, "at_400_C": {"easiest direction": {"r²SCAN": -18.1, "PBEsol": -17.2, "RPBE": -14.9, "spread": 3.2}, "perfect crystal": {"r²SCAN": -19.2, "PBEsol": -17.9, "RPBE": -15.8, "spread": 3.4}}}}, "structures": {"of": "Mg in place of Mo, with one Mo vacancy, at the interface, relaxed in r²SCAN", "cell_A": [[7.2762, 2.5725, 0.0], [-1.819, 12.8626, 0.0], [1.4082, 1.3979, 23.1221]], "interface_at_z_A": 11.56, "symbols": "N N N N N N N N N N N N N Ti Ti Ti Ti Ti Ti Ti Ti Ti Ti Ti Ti Ti Mo Mo Mo Mo Mo Mo Mo Mo Mo Mo Mo Mo Mo Mo Ti Ti Ti Ti Ti Ti Ti Ti Ti Ti Ti Ti Ti N N N N N N N N N N N N N Ti Ti Ti Ti Ti Ti Ti Ti Ti Ti Ti Ti Ti N N N N N N N N N N N N N Ti Ti Ti Ti Ti Ti Ti Ti Ti Ti Ti Ti Ti Mo Mo Mo Mo Mo Mo Mo Mo Mo Mo Mo Mo Mo Mo Mo Mo Mo Mo Mo Mo Mo Mo Mo Mo Mo Mo Mo Mo Mo Mo Mo Mo Mo Mo Mo Mo Mo Mo Mo Mo Mo Mo Mo Mo Mo Mo Mo Mo Mo Mo Mo Mo Mo Mo Mo Mo Mo Mo Mo Mo Mo Mo Mo Mo Mo Mo Mo Mo Mg", "lowest_form_A": [[0.02, 13.75, 18.85], [1.5, 11.16, 18.86], [6.19, 3.46, 18.85], [5.85, 13.73, 18.86], [7.36, 11.15, 18.87], [1.68, 6.02, 18.86], [2.94, 13.74, 18.85], [4.42, 11.15, 18.86], [5.99, 8.58, 18.86], [7.6, 6.03, 18.85], [3.03, 8.58, 18.87], [4.64, 6.02, 18.85], [3.26, 3.46, 18.85], [1.85, 2.61, 20.04], [1.47, 12.88, 20.05], [6.18, 5.19, 20.03], [5.85, 15.46, 20.05], [-0.0, 10.3, 20.05], [1.55, 7.74, 20.03], [4.77, 2.6, 20.05], [4.37, 12.88, 20.05], [5.86, 10.31, 20.04], [7.5, 7.76, 20.02], [2.92, 10.3, 20.05], [4.52, 7.74, 20.02], [3.21, 5.19, 20.02], [-0.44, 14.19, 22.39], [3.23, 3.9, 22.43], [2.43, 6.52, 22.39], [1.53, 9.12, 22.4], [0.56, 11.66, 22.37], [5.93, 3.9, 22.41], [5.13, 6.5, 22.4], [4.26, 9.12, 22.4], [3.32, 11.68, 22.38], [2.31, 14.2, 22.38], [7.82, 6.48, 22.42], [6.98, 9.1, 22.39], [6.07, 11.69, 22.39], [5.07, 14.22, 22.37], [4.38, 12.89, 12.73], [6.0, 10.3, 12.77], [1.47, 12.9, 12.76], [3.04, 10.32, 12.76], [4.67, 7.75, 12.74], [6.18, 5.18, 12.73], [0.02, 10.35, 12.77], [1.72, 7.72, 12.74], [3.27, 5.17, 12.73], [4.71, 2.6, 12.73], [0.34, 5.17, 12.73], [1.8, 2.59, 12.72], [5.76, 15.48, 12.72], [2.96, 12.03, 13.94], [4.55, 9.47, 13.92], [0.01, 12.04, 13.88], [1.57, 9.48, 13.89], [3.18, 6.91, 13.9], [4.69, 4.32, 13.93], [5.92, 12.04, 13.92], [0.23, 6.9, 13.91], [1.78, 4.32, 13.92], [3.26, 1.74, 13.93], [6.12, 6.9, 13.92], [7.61, 4.32, 13.93], [4.36, 14.6, 13.94], [2.92, 13.74, 15.14], [4.48, 11.19, 15.13], [-0.02, 13.73, 15.12], [1.51, 11.17, 15.12], [3.08, 8.62, 15.12], [4.64, 6.05, 15.13], [5.86, 13.76, 15.12], [0.15, 8.61, 15.13], [1.7, 6.04, 15.13], [3.22, 3.46, 15.13], [6.04, 8.62, 15.14], [7.57, 6.04, 15.13], [6.15, 3.47, 15.13], [1.48, 12.89, 16.39], [3.01, 10.32, 16.39], [5.83, 15.46, 16.39], [0.07, 10.32, 16.39], [1.63, 7.74, 16.39], [3.2, 5.17, 16.38], [4.41, 12.89, 16.4], [5.96, 10.32, 16.39], [7.53, 7.74, 16.38], [1.79, 2.6, 16.38], [4.58, 7.74, 16.38], [6.14, 5.18, 16.38], [4.72, 2.6, 16.39], [1.47, 14.6, 17.66], [2.97, 12.02, 17.65], [7.63, 4.32, 17.65], [0.05, 12.02, 17.65], [1.56, 9.44, 17.64], [3.12, 6.88, 17.64], [4.4, 14.6, 17.65], [5.91, 12.02, 17.65], [7.45, 9.44, 17.64], [1.75, 4.32, 17.65], [4.5, 9.44, 17.64], [6.08, 6.88, 17.64], [4.69, 4.32, 17.65], [4.59, 14.1, 1.48], [0.95, 1.24, 1.5], [0.06, 3.81, 1.53], [6.44, 8.96, 1.5], [5.52, 11.54, 1.47], [1.86, 14.1, 1.48], [2.77, 3.82, 1.52], [1.89, 6.39, 1.51], [0.98, 8.97, 1.47], [0.05, 11.54, 1.47], [5.5, 3.81, 1.51], [4.61, 6.39, 1.52], [3.71, 8.97, 1.48], [2.78, 11.54, 1.46], [3.68, 12.82, 3.7], [5.5, 15.39, 3.71], [6.42, 5.1, 3.73], [5.51, 7.67, 3.72], [4.6, 10.24, 3.71], [0.96, 12.81, 3.71], [1.87, 2.52, 3.73], [0.96, 5.1, 3.73], [0.05, 7.67, 3.71], [-0.86, 10.25, 3.7], [4.6, 2.52, 3.72], [3.69, 5.09, 3.73], [2.78, 7.67, 3.72], [1.87, 10.24, 3.7], [2.78, 11.52, 5.93], [4.6, 14.1, 5.96], [5.51, 3.79, 5.97], [4.59, 6.39, 5.96], [3.7, 8.95, 5.94], [0.04, 11.53, 5.94], [0.96, 1.23, 5.96], [0.05, 3.8, 5.96], [6.42, 8.96, 5.95], [5.5, 11.54, 5.94], [1.86, 14.09, 5.97], [2.78, 3.8, 5.97], [1.87, 6.38, 5.95], [0.96, 8.95, 5.92], [1.87, 10.26, 8.09], [3.7, 12.82, 8.16], [4.61, 2.52, 8.2], [3.68, 5.08, 8.19], [2.72, 7.67, 8.18], [-0.84, 10.24, 8.17], [5.55, 15.37, 8.21], [6.41, 5.08, 8.2], [5.49, 7.65, 8.18], [4.58, 10.23, 8.13], [0.98, 12.81, 8.18], [1.88, 2.5, 8.21], [0.94, 5.08, 8.19], [0.0, 7.65, 8.13], [2.76, 11.56, 10.34], [1.94, 14.11, 10.41], [2.77, 3.8, 10.41], [1.81, 6.3, 10.37], [5.3, 11.51, 10.36], [4.71, 14.13, 10.37], [5.53, 3.8, 10.41], [4.54, 6.35, 10.39], [3.66, 8.92, 10.37], [1.03, 1.22, 10.39], [7.28, 6.34, 10.4], [6.35, 8.94, 10.39], [0.84, 9.06, 10.38]], "top_of_the_easiest_route_A": [[0.02, 13.75, 18.85], [1.5, 11.16, 18.86], [6.19, 3.46, 18.85], [5.85, 13.73, 18.86], [7.36, 11.15, 18.87], [1.68, 6.02, 18.86], [2.94, 13.74, 18.85], [4.42, 11.15, 18.86], [5.99, 8.58, 18.86], [7.6, 6.03, 18.85], [3.03, 8.58, 18.87], [4.64, 6.02, 18.85], [3.26, 3.46, 18.85], [1.85, 2.61, 20.04], [1.47, 12.88, 20.05], [6.18, 5.19, 20.03], [5.85, 15.46, 20.05], [-0.0, 10.3, 20.05], [1.55, 7.74, 20.03], [4.77, 2.6, 20.05], [4.37, 12.88, 20.05], [5.86, 10.31, 20.04], [7.5, 7.76, 20.02], [2.92, 10.3, 20.05], [4.52, 7.74, 20.02], [3.21, 5.19, 20.02], [-0.44, 14.19, 22.39], [3.23, 3.9, 22.43], [2.43, 6.52, 22.39], [1.53, 9.12, 22.4], [0.56, 11.66, 22.37], [5.93, 3.9, 22.41], [5.13, 6.5, 22.4], [4.26, 9.12, 22.4], [3.32, 11.68, 22.38], [2.31, 14.2, 22.38], [7.82, 6.48, 22.42], [6.98, 9.1, 22.39], [6.07, 11.69, 22.39], [5.07, 14.22, 22.37], [4.44, 12.86, 12.67], [6.08, 10.3, 12.77], [1.47, 12.86, 12.76], [3.11, 10.3, 12.76], [4.71, 7.73, 12.74], [6.18, 5.14, 12.7], [0.14, 10.29, 12.76], [1.76, 7.74, 12.75], [3.27, 5.17, 12.73], [4.69, 2.59, 12.71], [0.36, 5.16, 12.73], [1.8, 2.59, 12.73], [5.82, 15.44, 12.72], [3.01, 12.03, 13.9], [4.59, 9.46, 13.92], [0.04, 12.02, 13.93], [1.64, 9.46, 13.93], [3.21, 6.89, 13.92], [4.7, 4.31, 13.92], [5.94, 12.03, 13.91], [0.26, 6.89, 13.92], [1.78, 4.31, 13.92], [3.27, 1.73, 13.93], [6.14, 6.88, 13.92], [7.63, 4.3, 13.92], [4.38, 14.59, 13.86], [2.96, 13.74, 15.11], [4.5, 11.18, 15.13], [0.01, 13.74, 15.13], [1.56, 11.17, 15.13], [3.12, 8.61, 15.14], [4.66, 6.03, 15.13], [5.88, 13.74, 15.11], [0.17, 8.6, 15.14], [1.72, 6.03, 15.13], [3.24, 3.45, 15.13], [6.06, 8.61, 15.14], [7.58, 6.02, 15.12], [6.17, 3.44, 15.11], [1.5, 12.88, 16.39], [3.04, 10.31, 16.39], [5.84, 15.45, 16.38], [0.09, 10.31, 16.39], [1.65, 7.74, 16.39], [3.21, 5.16, 16.38], [4.43, 12.88, 16.39], [5.98, 10.31, 16.39], [7.54, 7.73, 16.38], [1.8, 2.59, 16.39], [4.6, 7.73, 16.39], [6.15, 5.16, 16.38], [4.73, 2.59, 16.38], [1.48, 14.6, 17.65], [2.98, 12.02, 17.65], [7.64, 4.31, 17.65], [0.05, 12.02, 17.65], [1.57, 9.44, 17.65], [3.13, 6.87, 17.64], [4.4, 14.6, 17.65], [5.91, 12.01, 17.64], [7.46, 9.44, 17.64], [1.75, 4.31, 17.65], [4.51, 9.44, 17.64], [6.08, 6.88, 17.64], [4.7, 4.31, 17.65], [4.57, 14.11, 1.49], [0.93, 1.24, 1.5], [0.03, 3.82, 1.52], [6.42, 8.96, 1.5], [5.5, 11.54, 1.47], [1.84, 14.1, 1.49], [2.75, 3.82, 1.53], [1.87, 6.4, 1.51], [0.95, 8.97, 1.48], [0.03, 11.54, 1.48], [5.48, 3.82, 1.51], [4.59, 6.39, 1.53], [3.68, 8.97, 1.49], [2.76, 11.54, 1.47], [3.66, 12.82, 3.71], [5.46, 15.39, 3.73], [6.38, 5.09, 3.74], [5.46, 7.68, 3.73], [4.56, 10.26, 3.72], [0.92, 12.83, 3.7], [1.83, 2.53, 3.72], [0.92, 5.11, 3.73], [0.01, 7.69, 3.73], [-0.9, 10.26, 3.71], [4.56, 2.53, 3.73], [3.65, 5.11, 3.73], [2.74, 7.68, 3.73], [1.84, 10.26, 3.72], [2.7, 11.54, 5.94], [4.52, 14.09, 6.0], [5.46, 3.83, 5.96], [4.53, 6.39, 5.96], [3.63, 8.97, 5.95], [-0.0, 11.53, 5.92], [0.93, 1.24, 5.98], [-0.02, 3.83, 5.96], [6.34, 8.97, 5.96], [5.42, 11.55, 5.96], [1.85, 14.14, 5.9], [2.71, 3.82, 5.96], [1.8, 6.39, 5.96], [0.89, 8.95, 5.94], [1.77, 10.18, 8.14], [4.16, 13.65, 9.62], [4.51, 2.56, 8.2], [3.61, 5.1, 8.19], [2.66, 7.67, 8.18], [-0.92, 10.27, 8.13], [5.48, 15.43, 8.1], [6.33, 5.1, 8.19], [5.39, 7.68, 8.19], [4.44, 10.32, 8.17], [1.78, 2.58, 8.2], [0.85, 5.1, 8.19], [-0.1, 7.67, 8.18], [0.75, 8.91, 10.4], [2.47, 11.48, 10.4], [1.77, 14.16, 10.48], [2.65, 3.81, 10.41], [1.68, 6.34, 10.39], [5.27, 11.44, 10.4], [7.06, 14.06, 10.38], [5.46, 3.8, 10.38], [4.43, 6.34, 10.39], [3.48, 8.9, 10.4], [0.91, 1.21, 10.36], [7.19, 6.36, 10.4], [6.21, 8.9, 10.38], [1.11, 12.83, 8.19]]}, "run_times": ["search for forms and paths on the learned potential PET-MAD, 32 runs (127 to 176 atoms): 2 to 3,639 s each on 8 vCPUs (AMD EPYC, Intel Xeon).", "search for forms and paths on the learned potential PET-MAD, 2 runs (174 to 176 atoms): 5,160 to 6,318 s each on 16 vCPUs (AMD EPYC, Intel Xeon).", "force constants on the learned potential PET-MAD, from which DFT's optimiser starts, 40 runs (174 to 176 atoms): 39 to 335 s each on 8 vCPUs (AMD EPYC, Intel Xeon).", "r²SCAN relaxations of forms, paths and saddles in the DFT code, 48 runs (174 to 176 atoms): 14 to 305 s each on one H100.", "r²SCAN single point, with a search for lower electronic states, in the DFT code, 29 runs (127 to 176 atoms): 34 to 72 s each on one H100.", "PBEsol stresses of the perfect crystal, for its lattice, in the DFT code (1 atoms): 5 s on 16 vCPUs (AMD EPYC).", "PBEsol single point, with a search for lower electronic states, in the DFT code, 13 runs (127 to 176 atoms): 27 to 46 s each on one H100.", "RPBE stresses of the perfect crystal, for its lattice, in the DFT code (1 atoms): 4 s on 16 vCPUs (AMD EPYC).", "RPBE single point, with a search for lower electronic states, in the DFT code, 13 runs (127 to 176 atoms): 19 to 40 s each on one H100.", "r²SCAN single point, with a search for lower electronic states, in the DFT code (175 atoms): 56 s on one H200.", "PBEsol single point, with a search for lower electronic states, in the DFT code (175 atoms): 27 s on one H200.", "RPBE single point, with a search for lower electronic states, in the DFT code (175 atoms): 27 s on one H200.", "r²SCAN relaxations of forms, paths and saddles in the DFT code, 5 runs (127 to 128 atoms): 458 to 2,305 s each on 8 vCPUs (AMD EPYC 9755).", "r²SCAN single point, with a search for lower electronic states, in the DFT code (128 atoms): 387 s on 16 vCPUs (AMD EPYC).", "PBEsol single point, with a search for lower electronic states, in the DFT code (128 atoms): 217 s on 16 vCPUs (AMD EPYC).", "RPBE single point, with a search for lower electronic states, in the DFT code (128 atoms): 160 s on 16 vCPUs (AMD EPYC)."]}